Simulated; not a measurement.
{"film": "amorphous Ga–Zn oxide (Ga:Zn = 1:1)", "defect": "one added F", "series": "Added F atoms in amorphous Ga–Zn oxide (Ga:Zn = 1:1), from site to site", "method": "Plane-wave PAW DFT in our DFT code, at the one k-point (¼, ¼, ¼) and at the film's own fixed lattice. r²SCAN found the structures, with the middle of a smooth cutoff at 330 eV in the searches and then at 540 eV. HSE06, DD-PBE0 and HISS are single points at those structures, at 510 eV. DD-PBE0 has 1/ε∞ = 0.306 of exact exchange, by the film's calculated ε∞, and HISS is a double range-separated hybrid. An even number of electrons was relaxed without spin, and then tested for a lower magnetic state in r²SCAN, but not in the hybrids. \"HSE06, relaxed\" is no single point, but has each structure converged again in HSE06. At each charge DFT relaxed starting structures about the site. Where a first round of those gave a form of the wanted sort, with an even number of electrons, a learned potential proposed more. The lowest form of that sort was taken, which needn't be the lowest in the cell. Where hops were searched, it then settled, step by step, into any lower minimum that it reaches with its charge kept, either over less than 0.2 eV or, if that minimum is no hop away, by a way no higher than its lowest hop. The film wasn't annealed about it. Only the ion F⁻ was searched, between the film's atoms or in the place of an O that it pushes out. The first starts lay within about 3.5 Å of the chosen O, and were followed wherever they relaxed to. A hop moves the defect by over 1.5 Å, or changes which anions are bonded to each other. It keeps its charge all the way, and in r²SCAN has a barrier back of at least 0.15 eV. Ways on which the charge leaves for a band weren't aimed at, and don't count. A move of under 2.5 Å counts only if the ion both loses a metal and gains one. Changing places with an O was hardly searched. A hop may only cross the void that it's in, and leaving that can take several times as much, so the lowest doesn't show how mobile it is. A hop's barrier is r²SCAN's highest saddle over the start, with no zero-point energy or correction for images. Where it has several, those within 0.1 eV of that one were tested too, and some lower ones, as where its prefactor is large. Its rate adds the waiting time over any of them that lengthens the wait by a quarter or more in some method. An untested one may still be the slowest. A rate is along that one way, and counts no time in any minimum but the start. A hop's end may fall further. A single hop may be undone, so these aren't the activation energies of diffusion. Climbing-image nudged elastic bands (NEBs) ran towards the likeliest neighbouring minima. A saddle was sought at each hump, and any that converged was relaxed down both sides, until saddles, or NEBs with no hump, joined the two ends, or a few rounds had run. The lowest hops found are given, with each sort of end in turn. Rates are from harmonic transition-state theory with quantum modes and no thermal expansion, times Skodje and Truhlar's tunnelling factor for a parabolic barrier. A prefactor is one saddle's rate divided by exp(−barrier/kT), so it includes the zero-point energy, which the barrier leaves out. Every method's rate has r²SCAN's prefactor, in which any other mode within 15 cm⁻¹ of zero counts as 15. The modes are the whole cell's, at the lower cutoff. Structures and charges are r²SCAN's. A way that was still unjoined after a few rounds of NEBs was dropped, unless those put it under every joined hop, in which case more were run. In, Ga and Zn count as bonded to O, F or N within 2.65, 2.35 and 2.5 Å, and to Cl within 0.35 more. Two anions are bonded within 2.1 Å, or 2.3 with Cl. A metal's count of O leaves out an added O₂. Its bond to O is broken or made if it passes that length by 0.15 Å on both sides.", "film's_making": "The film is modelled by 8 cubic, periodic and stoichiometric cells of 162 atoms, with no surface and no hydrogen of their own. A learned potential cooled each from a melt, at 10 K/ps from 1,900 to 700 K, at no pressure. r²SCAN relaxed the cells to zero pressure, though a cube keeps a shear stress of about 1 GPa, and aged them: it put a vacancy (neutral, and +2) or a proton at each O, or a hydride beside each metal atom, relaxed, undid that and relaxed again, and kept any form that was over 0.04 eV lower with no O–O or metal–metal bond. A wider search can still find lower ones. A sputtered or ALD film isn't made so, and its structure may differ.", "known_errors": "At 14 sites of seven such defects in two compositions, r²SCAN's search was repeated with about twice the starts and paths. Two, of F and Cl in an O's place, found lower starts and hadn't ended. Of the others' 14 lowest barriers, eight stayed within 0.05 eV, and six fell, by 3 to 23%, so a lower hop is often missed. Converged again in cells four times as large, in r²SCAN at the lower cutoff, 13 barriers moved by 0.06 eV (root mean square; 4% of their mean), and one of them by about 20%. Another, which moves 26 atoms, didn't converge there. At the same structures, 94 r²SCAN barriers, none of them O₂'s, differed in VASP by 0.05 eV (root mean square; 4% of their mean), and the oxide ion's by 9%. Against the RPA at the same structures, 131 barriers of F, Cl, N₂ and the oxide ion differed by 8% in r²SCAN, 4% in HSE06, 5% in DD-PBE0 and 14% in HISS (root mean squares, over their mean of 1.3 eV). These defects' prefactors weren't tested, and nor was the harmonic approximation.", "lab_check": "We know of no measured barrier or rate that is surely this defect's, so these values are unchecked.", "cell": {"atoms": "Ga36 Zn36 O90", "side_Å": 12.64, "film's_density_g/cm³": 5.17}, "site": "cell 4, site 72, an O that was chosen at random, apart from its cell's others", "charges": [{"charge": "−1", "start": {"it_is": "a fluoride ion", "its_anions": [{"atom": "F", "its_metals_(and_how_many_O_each_has)": "Ga at 1.85 Å (3 O), Zn at 2.06 Å (4 O)", "Bader_charge_e": -0.79}]}, "search": "21 relaxations at neighbouring places, 21 NEBs and 22 saddles, some of which may be the same", "hops": [{"hop": "F moves to another place", "its_move_Å": 1.81, "its_metals": {"kept": "Zn", "lost": "Ga", "gained": "Zn"}, "saddles_on_the_way": 1, "film's_change": {"furthest_move": "F by 1.81 Å", "move_over_0.5_Å": "1 F, 3 Zn, 1 O and 1 Ga", "bonds_broken": "5 Zn–O", "bonds_made": "2 Ga–O and 3 Zn–O"}, "saddle": {"its_unstable_mode_moves_most": "F", "its_anions": [{"atom": "F", "its_metals_(and_how_many_O_each_has)": "Zn at 1.94 Å (3 O)", "Bader_charge_e": -0.81}], "atoms_within_3.5_Å_of_the_moving_F_xyz": "F 0.00 0.00 0.00; Zn 1.28 1.33 0.57; Ga -1.13 1.47 -1.79; O -2.20 1.51 -0.32; O -1.04 -2.58 0.39; Zn -2.48 -1.37 -0.12; O 2.74 0.59 -0.48; O -0.63 0.11 -2.81; O 0.10 2.63 1.35; Ga 0.72 -2.92 0.45; O 2.26 0.43 2.20; Zn 0.99 -0.92 2.99; O 2.04 -2.09 1.53; Ga 3.18 -0.74 0.74; Ga -1.66 2.79 0.90; O -0.01 2.95 -1.80", "imaginary_wavenumber_cm⁻¹": 120}, "end": {"it_is": "a fluoride ion", "its_anions": [{"atom": "F", "its_metals_(and_how_many_O_each_has)": "Zn at 1.99 Å (3 O), Zn at 2.06 Å (5 O)", "Bader_charge_e": -0.8}]}, "end_over_the_start_eV": {"r²SCAN": 0.2, "HSE06": 0.14, "DD-PBE0": 0.1, "HISS": 0.0, "HSE06, relaxed": 0.13}, "barrier_eV": {"r²SCAN": 0.59, "HSE06": 0.54, "DD-PBE0": 0.54, "HISS": 0.48, "HSE06, relaxed": 0.54}, "barrier's_range_across_methods": {"eV": 0.11, "percent_of_their_mean": 20}, "zero-point_change_eV": -0.01, "rates": {"100 °C": {"prefactor_THz": 97.0, "log10_of_the_rate_per_second": {"r²SCAN": 6.0, "HSE06": 6.7, "DD-PBE0": 6.7, "HISS": 7.4, "HSE06, relaxed": 6.7}, "range_in_decades": 1.5}, "250 °C": {"prefactor_THz": 100.0, "log10_of_the_rate_per_second": {"r²SCAN": 8.3, "HSE06": 8.8, "DD-PBE0": 8.8, "HISS": 9.3, "HSE06, relaxed": 8.8}, "range_in_decades": 1.0}, "400 °C": {"prefactor_THz": 100.0, "log10_of_the_rate_per_second": {"r²SCAN": 9.6, "HSE06": 10.0, "DD-PBE0": 10.0, "HISS": 10.4, "HSE06, relaxed": 10.0}, "range_in_decades": 0.8}}}, {"hop": "F moves to another place", "its_move_Å": 4.94, "its_metals": {"kept": "none", "lost": "GaZn", "gained": "GaZn"}, "saddles_on_the_way": 1, "film's_change": {"furthest_move": "F by 4.94 Å", "move_over_0.5_Å": "1 F, 1 Zn, 1 Ga and 2 O", "bonds_broken": "2 Zn–O", "bonds_made": "1 Ga–O"}, "saddle": {"its_unstable_mode_moves_most": "F", "its_anions": [{"atom": "F", "its_metals_(and_how_many_O_each_has)": "Zn at 2.05 Å (4 O), Zn at 2.17 Å (4 O), Ga at 2.35 Å (4 O)", "Bader_charge_e": -0.8}], "atoms_within_3.5_Å_of_the_moving_F_xyz": "F 0.00 0.00 0.00; Zn -1.59 -0.55 1.17; Zn -1.06 -0.18 -1.88; Ga -0.33 2.26 -0.55; O -0.03 1.46 -2.14; O -2.56 0.19 -0.47; O -1.23 2.18 1.06; O -0.17 -1.81 2.05; O 0.72 -1.44 -2.41; Zn 1.67 0.64 -2.53; O 2.02 -2.41 0.05; Ga 1.58 -2.20 1.90; Ga 0.88 -2.94 -1.34", "imaginary_wavenumber_cm⁻¹": 83}, "end": {"it_is": "a fluoride ion", "its_anions": [{"atom": "F", "its_metals_(and_how_many_O_each_has)": "Zn at 1.96 Å (3 O), Ga at 1.99 Å (4 O)", "Bader_charge_e": -0.8}]}, "end_over_the_start_eV": {"r²SCAN": 0.38, "HSE06": 0.39, "DD-PBE0": 0.4, "HISS": 0.37, "HSE06, relaxed": 0.39}, "barrier_eV": {"r²SCAN": 0.82, "HSE06": 0.86, "DD-PBE0": 0.91, "HISS": 0.99, "HSE06, relaxed": 0.87}, "barrier's_range_across_methods": {"eV": 0.17, "percent_of_their_mean": 19}, "zero-point_change_eV": -0.05, "rates": {"100 °C": {"prefactor_THz": 41.0, "log10_of_the_rate_per_second": {"r²SCAN": 2.6, "HSE06": 2.0, "DD-PBE0": 1.4, "HISS": 0.3, "HSE06, relaxed": 1.9}, "range_in_decades": 2.3}, "250 °C": {"prefactor_THz": 34.0, "log10_of_the_rate_per_second": {"r²SCAN": 5.7, "HSE06": 5.2, "DD-PBE0": 4.8, "HISS": 4.0, "HSE06, relaxed": 5.2}, "range_in_decades": 1.6}, "400 °C": {"prefactor_THz": 31.0, "log10_of_the_rate_per_second": {"r²SCAN": 7.4, "HSE06": 7.0, "DD-PBE0": 6.7, "HISS": 6.1, "HSE06, relaxed": 7.0}, "range_in_decades": 1.3}}}], "barriers_of_the_other_hops_that_were_found,_in_r²SCAN_at_the_lower_cutoff_eV": [1.05, 1.08, 1.99, 2.48]}], "note_on_the_runs": "A run of rough relaxations has up to four, with the time of all and the steps of the longest.", "run_times": ["rough r²SCAN relaxations of a search, in our DFT code, 6 runs (163 atoms): 131 to 1,522 s each on 4 vCPUs (AMD EPYC, AMD EPYC 9755, Intel Xeon).", "rough r²SCAN bands, with their saddles and descents, in our DFT code, 21 runs (163 atoms): 288 to 3,222 s each on 4 vCPUs (AMD EPYC, AMD EPYC 9755, Intel Xeon).", "r²SCAN saddle search and single point, in our DFT code, 2 runs (163 atoms): 229 to 265 s each on 8 vCPUs (AMD EPYC 9755).", "single points in HSE06, DD-PBE0, HISS, with the search for lower states, in our DFT code, 4 runs (163 atoms): 37 to 54 s each on one H100.", "HSE06 saddle search and single point, in our DFT code, 2 runs (163 atoms): 25 to 28 s each on one H100.", "r²SCAN relaxation and single point, in our DFT code, 2 runs (163 atoms): 198 to 235 s each on 8 vCPUs (AMD EPYC 9755).", "HSE06 relaxation and single point, in our DFT code, 2 runs (163 atoms): 20 to 21 s each on one H100.", "the whole cell's rough r²SCAN force constants, by finite differences, in our DFT code, 3 runs (163 atoms): 182 to 213 s each on one H100."]}